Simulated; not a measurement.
{"material": "amorphous Si₇₁Ta₂₉ oxide", "family": "silicate, aluminate and oxynitride glasses", "design": {"Al": 0, "Mg": 0, "Sr": 0, "La": 0, "Y": 0, "Sc": 0, "Ta": 29, "Ti": 0, "nitrogen": 0}, "nominal_atomic_percent": {"Si": 22.58, "Ta": 9.22, "O": 68.2}, "method": "One small cell of this glass, which a learned potential quenched from the melt. r²SCAN in the DFT code relaxed the atoms without spin, in a cell whose volume the potential had set, and HSE06 was run on the result. A gap lies between a cell's highest filled and lowest empty levels at Γ, so tail and defect states count. The formation energy is from the elements' crystals and O₂ and N₂ molecules, with no correction. The quench is many orders of magnitude faster than any real melt's, and the glass has no hydrogen or pores, so a deposited film may be denser or lighter. This composition may crystallise or unmix when it is really melted.", "check_against_measurements": "None of these values has been checked against measurements.", "atoms_in_the_cell": {"O": 56, "Si": 18, "Ta": 8}, "shows_crystalline_order": false, "formation_energy_ev_per_atom": -2.893, "r2scan_gap_ev": 4.058, "hse06_gap_ev": 5.219, "relaxation": {"converged": true, "steps": 10, "energy_change_ev": -0.262, "largest_force_left_ev_per_angstrom": 0.026}, "structure_from_the_learned_potential": {"cubic_cell_side_angstrom": 10.919, "positions_angstrom": {"O": [[10.371, 6.854, 1.34], [2.249, 0.788, 5.134], [0.521, 1.056, 7.052], [5.838, 9.284, 1.376], [4.27, 5.682, 3.813], [3.252, 3.289, 4.352], [9.414, 9.378, 1.869], [8.615, 2.944, 4.013], [1.983, 9.472, 3.736], [0.851, 9.629, 6.126], [7.333, 0.104, 8.574], [1.325, 10.073, 8.789], [6.274, 1.094, 0.713], [6.699, 10.348, 3.573], [8.404, 7.815, 8.138], [7.915, 0.714, 5.462], [4.744, 8.319, 8.101], [1.802, 5.919, 5.431], [7.908, 6.456, 5.94], [10.12, 8.726, 10.121], [2.592, 2.702, 8.557], [0.884, 3.96, 3.075], [7.764, 7.432, 1.113], [4.06, 8.141, 3.051], [1.575, 5.182, 10.849], [6.482, 7.224, 3.809], [1.876, 6.141, 2.517], [8.15, 8.952, 5.173], [7.06, 9.046, 10.072], [8.752, 2.889, 6.671], [6.421, 2.872, 5.323], [0.394, 10.642, 0.517], [8.77, 0.094, 10.675], [5.956, 9.849, 6.154], [0.038, 1.849, 4.468], [10.68, 3.301, 8.443], [1.538, 5.119, 8.249], [2.155, 8.726, 1.079], [8.695, 5.114, 8.088], [4.758, 7.518, 5.621], [9.771, 1.165, 2.012], [9.773, 10.209, 7.787], [6.306, 6.232, 8.193], [8.999, 7.216, 3.47], [5.477, 7.213, 10.56], [9.977, 4.026, 1.501], [3.396, 9.592, 6.109], [1.365, 3.251, 6.295], [1.593, 7.441, 9.631], [4.997, 1.309, 3.688], [3.708, 10.567, 2.075], [4.454, 3.633, 6.896], [5.295, 2.093, 9.112], [3.759, 6.028, 9.197], [8.173, 2.773, 9.277], [4.236, 1.239, 6.829]], "Si": [[2.945, 9.165, 2.445], [1.306, 3.565, 7.914], [7.166, 10.234, 5.126], [6.511, 8.211, 0.4], [7.937, 2.341, 5.397], [1.06, 1.766, 5.701], [7.875, 7.436, 4.635], [4.734, 8.835, 6.548], [2.142, 10.055, 5.236], [9.126, 7.764, 1.938], [4.135, 2.46, 7.97], [7.822, 6.396, 7.584], [0.406, 10.425, 7.472], [9.775, 10.758, 1.028], [4.876, 7.146, 4.045], [9.095, 3.539, 8.122], [5.078, 6.96, 8.989], [2.166, 5.94, 9.471]], "Ta": [[1.037, 9.1, 10.412], [10.154, 2.731, 2.975], [5.548, 0.092, 2.21], [0.539, 5.308, 1.497], [4.589, 2.343, 5.276], [8.626, 9.456, 9.107], [6.977, 1.392, 9.79], [2.446, 5.054, 4.069]]}}, "structure_relaxed_by_dft": {"cubic_cell_side_angstrom": 10.919, "positions_angstrom": {"O": [[10.291, 6.885, 1.321], [2.231, 0.769, 5.121], [0.518, 1.071, 7.036], [5.835, 9.36, 1.319], [4.278, 5.731, 3.688], [3.334, 3.319, 4.451], [9.286, 9.375, 1.807], [8.621, 2.92, 4.003], [1.965, 9.47, 3.708], [0.823, 9.627, 6.099], [7.257, 0.013, 8.613], [1.297, 10.092, 8.768], [6.309, 1.122, 0.765], [6.733, 10.276, 3.549], [8.403, 7.782, 8.055], [7.857, 0.713, 5.468], [4.751, 8.309, 8.086], [1.917, 5.862, 5.351], [7.85, 6.407, 5.923], [10.119, 8.725, 10.033], [2.623, 2.686, 8.619], [0.924, 3.967, 2.961], [7.644, 7.356, 1.251], [4.084, 8.215, 3.034], [1.577, 5.166, 10.845], [6.476, 7.288, 3.814], [1.783, 6.219, 2.523], [8.13, 8.938, 5.243], [7.236, 8.894, 10.172], [8.838, 2.837, 6.657], [6.481, 2.975, 5.409], [0.313, 10.594, 0.507], [8.722, 0.151, 10.649], [5.916, 9.845, 6.128], [0.099, 1.963, 4.448], [10.711, 3.298, 8.474], [1.563, 5.106, 8.249], [2.211, 8.829, 1.032], [8.68, 5.064, 8.062], [4.724, 7.494, 5.603], [9.731, 1.154, 2.0], [9.761, 10.222, 7.758], [6.309, 6.22, 8.229], [9.007, 7.238, 3.518], [5.422, 7.256, 10.572], [9.926, 4.061, 1.561], [3.359, 9.567, 6.103], [1.432, 3.235, 6.341], [1.586, 7.441, 9.641], [5.129, 1.333, 3.752], [3.725, 10.644, 2.132], [4.519, 3.631, 6.985], [5.33, 2.042, 9.142], [3.757, 6.022, 9.198], [8.194, 2.71, 9.247], [4.222, 1.251, 6.849]], "Si": [[2.953, 9.222, 2.426], [1.349, 3.537, 7.949], [7.144, 10.214, 5.119], [6.484, 8.18, 0.459], [7.952, 2.339, 5.402], [1.09, 1.786, 5.699], [7.858, 7.44, 4.659], [4.708, 8.815, 6.526], [2.121, 10.045, 5.21], [9.047, 7.756, 1.97], [4.161, 2.445, 8.015], [7.798, 6.346, 7.563], [0.385, 10.438, 7.429], [9.704, 10.757, 1.005], [4.872, 7.185, 4.018], [9.13, 3.494, 8.115], [5.071, 6.963, 8.997], [2.162, 5.942, 9.481]], "Ta": [[1.022, 9.126, 10.375], [10.144, 2.732, 2.935], [5.567, 0.128, 2.255], [0.513, 5.364, 1.482], [4.666, 2.386, 5.345], [8.609, 9.398, 9.036], [7.008, 1.342, 9.83], [2.499, 5.034, 3.967]]}}, "run_times": ["a learned potential's quench at 7 K/ps in LAMMPS, 4 melts to a run, 4 runs (396 to 403 atoms): 2,862 to 4,433 s each on 4 vCPUs (AMD EPYC, Intel Xeon).", "a learned potential's quench of 6 small cells in LAMMPS (82 atoms): 185 s on 4 vCPUs (Intel Xeon).", "r²SCAN relaxation, 6 runs (78 to 82 atoms): 28 to 66 s each on 16 vCPUs (AMD EPYC, Intel Xeon).", "r²SCAN single point, 6 runs (78 to 82 atoms): 5 to 11 s each on 16 vCPUs (AMD EPYC, Intel Xeon).", "HSE06 single point, 6 runs (78 to 82 atoms): 15 to 26 s each on 16 vCPUs (AMD EPYC, Intel Xeon)."]}